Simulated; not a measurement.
{"reaction": "Ru(chd)(CO)2 + cyclo[NHSiH2NHSiH2] → RuH(cyclo[NSiH2NHSiH2])(chd)(CO)2", "site": "cyclo[NHSiH2NHSiH2] stands for a silazane ring of two Si. The surface is silicon nitride.", "fragment": "Ru(chd)(CO)2 is a fragment of the precursor Ru(chd)(CO)3, and the cost of making it is left out.", "what": "Oxidative addition. It breaks H–N, and makes Ru–H and Ru–N.", "abbreviations": {"chd": "1,3-cyclohexadiene, C6H8"}, "about": "In area-selective deposition, unwanted growth often starts at a few sites or flaws of the surface that should stay bare. This is one first reaction at such a site, of a precursor, a fragment of one, an inhibitor, a co-reactant or a by-product. The second reactant is a small molecule that stands for one site of a surface, and its other groups only cap the bonds that would go on into the solid. It's free in the gas, so it lacks the solid's stiffness, crowding and neighbouring sites, and a cap that bends round and binds can set a value or a trend. Each molecule is taken as a monomer, though some dimerise, as many of Al's do. The entropies and rates are those of two free molecules, so they don't give a chance of sticking to a surface. The reaction was listed by rule, so the same pair may react faster in another way, and its molecules may never have been made. A complex may be held by a cap, and needn't be the lowest. Formulas show which atoms were joined at the start, and no multiple bonds.", "method": {"program": "PySCF 2.15.1, in Gaussian basis sets with density fitting. Elements beyond Kr have scalar-relativistic core potentials, and lighter ones no relativity.", "search": "The learned potential OrbMol-v2 searched each molecule's shapes, conformers and spins. It sought the path from random guesses with the bonds half made, and by drawing the free molecules together, and followed each saddle down on both sides. Isomers of one complex are taken to interconvert freely.", "structures": "The lowest few forms of each molecule and the lowest path's saddles were relaxed in ωB97X-D3(BJ), in def2-TZVP with def2-SVP on C and H. So were that path's intermediates, and the reactants' complex and the deepest one where the potential binds them by over 34 kJ/mol, in one whole spin. That functional also gave the harmonic vibrations (by finite differences), the dipoles, the Mayer bond orders and the Hirshfeld charges, whose free atoms are spherical, spin-restricted Hartree–Fock ones.", "energies": "Single points on those structures in def2-TZVPD, with no counterpoise correction. ωB97M-V is the main method, and each molecule has the spin that is lowest in it. Open shells are unrestricted, and so is a singlet saddle, pair's complex or molecule with a partly filled d shell, where ωB97X-D3(BJ) finds that lower. Those states were tested for stability only in that functional, from which the others start. The d⁰ molecules of Cr, Ru and Os were tested too, unless a doubt says otherwise, but are taken as open shells only where all four functionals prefer that by 8 kJ/mol or more, since exact exchange favours it. Other singlet molecules are restricted and untested. r²SCAN has no exact exchange, and usually puts barriers too low. Spin–orbit coupling is left out, but for the levels of free O, OH and halogen atoms, which are from separate first-order PBE0 runs in our DFT code.", "thermal_terms": "Ideal gases at 1 bar, of rigid rotors with unscaled harmonic vibrations, each in one conformer. The entropy of modes under about 100 cm⁻¹ is damped by Grimme's formula. All the methods share these terms.", "rates": "Transition-state theory from the free reactants over each saddle, with Eckart's tunnelling. That is in series with their meeting, as hard spheres 5 Å across, and with the products' parting, by detailed balance with such a meeting (or for a single product, with its falling apart at kT/h). They're forward rates, in the limit of high pressure, with any complex in a steady state. An error of 10 kJ/mol changes one eightfold at 300 °C. The shared entropies' error can be tenfold too, and isn't in the spread."}, "known_errors": ["Against measurements on small molecules, ωB97M-V missed three of our five marks. Its reaction enthalpies are off by 7 kJ/mol on average (8%) in 27 cases with no transition metal, which passed, and by 20 (24%) in 14 with one, which missed. Its 16 rates of abstraction are off threefold on average, which passed. Its 12 other rates are off twentyfold, and their changes between like cases by 106%, which missed. The worst are its only two of transition metals: Ti(NMe2)4 with NH3 is ten million times too slow, for no known reason, and Fe(CO)4 with H2, which changes spin, 20,000 times too fast. Its 20 activation energies are off by 7 kJ/mol (42%), which missed. In that order CCSD(T), which lacks that Ti case, is off by 6%, 16%, elevenfold, eightfold and 21%. Four more cases have no calculated rate. Nearly all the rates are of silanes and germanes, and none is of Mo, W, Ru, Rh or Ir, nor of an exchange between centres, a silylation, an addition to an oxo or a transfer of O.", "In 47 random cases with a rate, most of them small, a separate search from other random starts gave one over ten times higher in 1 (2%), by 300,000 times, and over ten times lower in 2.", "DFT refines only the potential's lowest saddle for a stage, unless that fails. ", "No site's model was checked against a measurement on a surface. So a small difference between two sites may be chance."], "molecules": {"Ru(chd)(CO)2": {"spin": "singlet", "charges_e": ["Ru +0.30"], "dipole_D": 2.56, "symmetry_number": 1}, "cyclo[NHSiH2NHSiH2]": {"spin": "singlet", "reacting_bonds": ["H–N 1.00 Å, order 0.96"], "dipole_D": 0.0, "symmetry_number": 4}, "RuH(cyclo[NSiH2NHSiH2])(chd)(CO)2": {"search": "This form is from a further search, which started from a minimum that was met in seeking a path to it. It's 2 kJ/mol under the first search's in ωB97M-V, from which the path was sought.", "spin": "singlet", "reacting_bonds": ["Ru–H 1.59 Å, order 0.88", "Ru–N 2.10 Å, order 0.57"], "charges_e": ["Ru +0.34"], "dipole_D": 5.35, "symmetry_number": 1}}, "the_parted_bond_in_the_product": "H–N 2.44 Å, order 0.00", "of_which_zero_point_kJ_mol": -2.0, "reaction_entropy_at_298_K_J_mol_K": -171.1, "paths": [{"whole_spin": "singlet", "tries": 240, "path": "The lowest found. A lower one may exist.", "stages": [{"saddle_between": "the reactants' complex and the product, by descents on the potential, whose saddle is like this one", "imaginary_mode_cm-1": "1076i", "enthalpy_over_the_free_reactants_at_298_K_kJ_mol": {"ωB97M-V": 62.5, "PW6B95-D3(BJ)": 75.2, "PBE0-D3(BJ)": 65.7, "r²SCAN-D4": 62.5, "range": "12.7 kJ/mol, 19% of their mean size", "signs": "agree"}, "of_which_zero_point_kJ_mol": -7.6, "entropy_at_298_K_J_mol_K": -175.3, "parting": ["H–N 1.59 Å, order 0.20"], "forming": ["Ru–H 1.60 Å, order 0.64", "Ru–N 2.12 Å, order 0.48"], "charge_on_the_first_reactants_atoms_e": 0.28, "structure_Å": "Ru 0.00 0.00 0.00; C 0.43 0.99 1.84; H 1.25 0.63 2.47; C -0.89 0.42 1.93; H -1.11 -0.40 2.62; C -1.81 0.88 0.95; H -2.76 0.34 0.88; C -1.88 2.36 0.60; H -2.41 2.48 -0.36; H -2.50 2.88 1.35; C -0.47 2.98 0.53; H -0.37 3.79 1.27; H -0.30 3.44 -0.46; C 0.60 1.94 0.79; H 1.63 2.28 0.60; C 1.76 -0.60 -0.41; O 2.84 -0.91 -0.62; C -0.42 0.76 -1.79; O -0.70 1.14 -2.82; N -1.02 -1.76 -0.61; H -0.10 -1.45 0.65; Si -2.67 -2.21 -0.45; H -3.66 -1.34 -1.16; H -3.17 -2.32 0.95; N -2.30 -3.70 -1.25; H -2.87 -4.35 -1.76; Si -0.64 -3.21 -1.46; H -0.22 -3.05 -2.88; H 0.39 -4.07 -0.81"}], "lowest_complexes_found": [{"what": "the reactants' complex", "enthalpy_over_the_free_reactants_at_298_K_kJ_mol": {"ωB97M-V": -128.6, "PW6B95-D3(BJ)": -116.5, "PBE0-D3(BJ)": -129.1, "r²SCAN-D4": -122.2, "range": "12.6 kJ/mol, 10% of their mean size", "signs": "agree"}, "entropy_at_298_K_J_mol_K": -185.0, "parting": ["H–N 1.00 Å, order 0.94"], "forming": ["Ru–H 3.96 Å, order 0.00", "Ru–N 3.61 Å, order 0.02"], "other_bonds_between_the_two": ["Ru–Si 2.41 Å, order 0.67", "Ru–H 1.65 Å, order 0.54"], "charge_on_the_first_reactants_atoms_e": 0.16}]}], "rates": {"°C": [100, 200, 300, 400], "log10_rate_constant_cm3_per_molecule_and_s": {"ωB97M-V": [-24.1, -22.3, -21.1, -20.2], "PW6B95-D3(BJ)": [-25.9, -23.7, -22.3, -21.2], "PBE0-D3(BJ)": [-24.5, -22.7, -21.4, -20.5], "r²SCAN-D4": [-24.1, -22.3, -21.1, -20.2], "range": [1.8, 1.4, 1.2, 1.0]}, "ωB97M-V_log10_chance_per_collision": [-14.5, -12.8, -11.6, -10.8], "ωB97M-V_limited_at_300_°C_by": "a saddle", "ωB97M-V_tunnelling_factor_at_the_highest_saddle": [2.3, 1.6, 1.4, 1.3]}, "doubts": ["Some of these results are doubtful; see the notes after them."], "notes_on_the_results": {"doubts": ["The pair has a bound form at -129 kJ/mol in ωB97M-V, far under both the free reactants and the products. Unless only a cap holds that, the molecule may stay on the site instead, or react in another way.", "cyclo[NHSiH2NHSiH2] has an imaginary mode, of 164i cm⁻¹, which is counted as real. A lower structure may lie near."]}, "run_times": ["search over shapes, conformers and spins, with the learned potential OrbMol-v2, 2 runs (10 to 19 atoms): 28 to 74 s each on 4 vCPUs (AMD EPYC).", "ωB97X-D3(BJ) relaxations and vibrations, and single points in four functionals, in PySCF, 2 runs (10 to 19 atoms): 187 to 1,998 s each on 8 vCPUs (AMD EPYC).", "search over shapes, conformers and spins, with the learned potential OrbMol-v2 (29 atoms): 259 s on 16 vCPUs (AMD EPYC).", "ωB97X-D3(BJ) relaxations and vibrations, and single points in four functionals, in PySCF, 3 runs (29 atoms): 6,742 to 12,832 s each on 16 vCPUs (AMD EPYC, Intel Xeon).", "search for a reaction's path, with the learned potential OrbMol-v2, 3 runs (29 atoms): 746 to 962 s each on 16 vCPUs (Intel Xeon).", "ωB97X-D3(BJ) saddle search and vibrations, and single points in four functionals, in PySCF (29 atoms): 5,262 s on 16 vCPUs (AMD EPYC).", "ωB97X-D3(BJ) relaxation of a complex, its vibrations, and single points in four functionals, in PySCF (29 atoms): 13,294 s on 16 vCPUs (AMD EPYC)."]}